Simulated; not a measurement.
{"reaction": "CH3CH2SH + Si(OCH3)(OSiH3)3 → CH3OH + Si(OSiH3)3(SCH2CH3)", "site": "Si(OCH3)(OSiH3)3 stands for a methoxy group. The surface is silica.", "what": "Exchange. It breaks H–S and Si–O, and makes H–O and Si–S.", "about": "In area-selective deposition, unwanted growth often starts at a few sites or flaws of the surface that should stay bare. This is one first reaction at such a site, of a precursor, a fragment of one, an inhibitor, a co-reactant or a by-product. The second reactant is a small molecule that stands for one site of a surface, and its other groups only cap the bonds that would go on into the solid. It's free in the gas, so it lacks the solid's stiffness, crowding and neighbouring sites, and a cap that bends round and binds can set a value or a trend. Each molecule is taken as a monomer, though some dimerise, as many of Al's do. The entropies and rates are those of two free molecules, so they don't give a chance of sticking to a surface. The reaction was listed by rule, so the same pair may react faster in another way, and its molecules may never have been made. A complex may be held by a cap, and needn't be the lowest. Formulas show which atoms were joined at the start, and no multiple bonds.", "method": {"program": "PySCF 2.15.1, in Gaussian basis sets with density fitting. Elements beyond Kr have scalar-relativistic core potentials, and lighter ones no relativity.", "search": "The learned potential OrbMol-v2 searched each molecule's shapes, conformers and spins. It sought the path from random guesses with the bonds half made, and by drawing the free molecules together, and followed each saddle down on both sides. Isomers of one complex are taken to interconvert freely.", "structures": "The lowest few forms of each molecule and the lowest path's saddles were relaxed in ωB97X-D3(BJ), in def2-TZVP with def2-SVP on C and H. So were that path's intermediates, and the reactants' complex and the deepest one where the potential binds them by over 34 kJ/mol, in one whole spin. That functional also gave the harmonic vibrations (by finite differences), the dipoles, the Mayer bond orders and the Hirshfeld charges, whose free atoms are spherical, spin-restricted Hartree–Fock ones.", "energies": "Single points on those structures in def2-TZVPD, with no counterpoise correction. ωB97M-V is the main method, and each molecule has the spin that is lowest in it. Open shells are unrestricted, and so is a singlet saddle, pair's complex or molecule with a partly filled d shell, where ωB97X-D3(BJ) finds that lower. Those states were tested for stability only in that functional, from which the others start. The d⁰ molecules of Cr, Ru and Os were tested too, unless a doubt says otherwise, but are taken as open shells only where all four functionals prefer that by 8 kJ/mol or more, since exact exchange favours it. Other singlet molecules are restricted and untested. r²SCAN has no exact exchange, and usually puts barriers too low. Spin–orbit coupling is left out, but for the levels of free O, OH and halogen atoms, which are from separate first-order PBE0 runs in our DFT code.", "thermal_terms": "Ideal gases at 1 bar, of rigid rotors with unscaled harmonic vibrations, each in one conformer. The entropy of modes under about 100 cm⁻¹ is damped by Grimme's formula. All the methods share these terms.", "rates": "Transition-state theory from the free reactants over each saddle, with Eckart's tunnelling. That is in series with their meeting, as hard spheres 5 Å across, and with the products' parting, by detailed balance with such a meeting (or for a single product, with its falling apart at kT/h). They're forward rates, in the limit of high pressure, with any complex in a steady state. An error of 10 kJ/mol changes one eightfold at 300 °C. The shared entropies' error can be tenfold too, and isn't in the spread."}, "known_errors": ["Against measurements on small molecules, ωB97M-V missed three of our five marks. Its reaction enthalpies are off by 7 kJ/mol on average (8%) in 27 cases with no transition metal, which passed, and by 20 (24%) in 14 with one, which missed. Its 16 rates of abstraction are off threefold on average, which passed. Its 12 other rates are off twentyfold, and their changes between like cases by 106%, which missed. The worst are its only two of transition metals: Ti(NMe2)4 with NH3 is ten million times too slow, for no known reason, and Fe(CO)4 with H2, which changes spin, 20,000 times too fast. Its 20 activation energies are off by 7 kJ/mol (42%), which missed. In that order CCSD(T), which lacks that Ti case, is off by 6%, 16%, elevenfold, eightfold and 21%. Four more cases have no calculated rate. Nearly all the rates are of silanes and germanes, and none is of Mo, W, Ru, Rh or Ir, nor of an exchange between centres, a silylation, an addition to an oxo or a transfer of O.", "In 47 random cases with a rate, most of them small, a separate search from other random starts gave one over ten times higher in 1 (2%), by 300,000 times, and over ten times lower in 2.", "DFT refines only the potential's lowest saddle for a stage, unless that fails. ", "No site's model was checked against a measurement on a surface. So a small difference between two sites may be chance."], "molecules": {"CH3CH2SH": {"spin": "singlet", "reacting_bonds": ["H–S 1.34 Å, order 0.97"], "dipole_D": 1.69, "symmetry_number": 1}, "Si(OCH3)(OSiH3)3": {"spin": "singlet", "reacting_bonds": ["Si–O 1.62 Å, order 1.24"], "charges_e": ["Si +0.60"], "dipole_D": 1.13, "symmetry_number": 1}, "CH3OH": {"spin": "singlet", "reacting_bonds": ["H–O 0.96 Å, order 0.98"], "dipole_D": 1.78, "symmetry_number": 1}, "Si(OSiH3)3(SCH2CH3)": {"spin": "singlet", "reacting_bonds": ["Si–S 2.11 Å, order 1.16"], "charges_e": ["Si +0.52"], "dipole_D": 1.53, "symmetry_number": 1}}, "reaction_enthalpy_at_298_K_kJ_mol": {"ωB97M-V": 58.8, "PW6B95-D3(BJ)": 53.4, "PBE0-D3(BJ)": 47.8, "r²SCAN-D4": 57.5, "range": "11.0 kJ/mol, 20% of their mean size", "signs": "agree"}, "of_which_zero_point_kJ_mol": 5.9, "reaction_entropy_at_298_K_J_mol_K": -31.7, "ωB97M-V_reaction_free_energy_at_1_bar_kJ_mol": {"100 °C": 70.6, "200 °C": 73.8, "300 °C": 76.9, "400 °C": 80.0}, "paths": [{"whole_spin": "singlet", "tries": 200, "path": "The lowest found. A lower one may exist.", "stages": [{"saddle_between": "the reactants' complex and the products' complex, by descents on the potential, whose saddle is like this one", "imaginary_mode_cm-1": "744i", "enthalpy_over_the_free_reactants_at_298_K_kJ_mol": {"ωB97M-V": 120.1, "PW6B95-D3(BJ)": 114.1, "PBE0-D3(BJ)": 104.4, "r²SCAN-D4": 106.7, "range": "15.7 kJ/mol, 14% of their mean size", "signs": "agree"}, "of_which_zero_point_kJ_mol": 2.4, "entropy_at_298_K_J_mol_K": -225.9, "parting": ["H–S 1.71 Å, order 0.47", "Si–O 1.77 Å, order 0.83"], "forming": ["H–O 1.13 Å, order 0.49", "Si–S 2.46 Å, order 0.69"], "charge_on_the_first_reactants_atoms_e": 0.05, "structure_Å": "C 0.00 0.00 0.00; H 0.80 0.50 -0.57; H -0.93 0.57 -0.15; H 0.26 0.05 1.07; C -0.16 -1.44 -0.46; H -0.44 -1.49 -1.52; H 0.78 -1.99 -0.34; S -1.42 -2.39 0.45; H -2.10 -1.23 1.51; C -3.81 0.04 2.45; H -3.14 0.26 3.29; H -4.25 0.96 2.06; H -4.60 -0.65 2.77; O -3.01 -0.57 1.42; Si -3.55 -1.30 -0.11; O -4.93 -0.34 -0.11; Si -6.50 -0.77 -0.32; H -7.02 -1.47 0.89; H -6.68 -1.65 -1.50; H -7.28 0.47 -0.51; O -4.29 -2.76 -0.01; Si -3.90 -4.31 -0.40; H -5.19 -4.99 -0.68; H -3.23 -4.99 0.74; H -3.05 -4.37 -1.61; O -2.90 -0.78 -1.51; Si -3.44 0.42 -2.51; H -3.43 1.73 -1.81; H -4.80 0.13 -3.03; H -2.49 0.47 -3.65"}], "lowest_complexes_found": [{"what": "the products' complex", "enthalpy_over_the_free_reactants_at_298_K_kJ_mol": {"ωB97M-V": 27.3, "PW6B95-D3(BJ)": 22.2, "PBE0-D3(BJ)": 19.6, "r²SCAN-D4": 27.4, "range": "7.8 kJ/mol, 32% of their mean size", "signs": "agree"}, "entropy_at_298_K_J_mol_K": -205.1, "parting": ["H–S 2.45 Å, order 0.07", "Si–O 3.11 Å, order 0.03"], "forming": ["H–O 0.97 Å, order 0.93", "Si–S 2.13 Å, order 1.08"], "charge_on_the_first_reactants_atoms_e": 0.14}]}], "rates": {"°C": [100, 200, 300, 400], "log10_rate_constant_cm3_per_molecule_and_s": {"ωB97M-V": [-34.8, -31.0, -28.5, -26.7], "PW6B95-D3(BJ)": [-34.0, -30.4, -28.0, -26.3], "PBE0-D3(BJ)": [-32.6, -29.3, -27.1, -25.5], "r²SCAN-D4": [-32.9, -29.6, -27.3, -25.7], "range": [2.2, 1.7, 1.4, 1.2]}, "ωB97M-V_log10_chance_per_collision": [-25.3, -21.6, -19.1, -17.4], "ωB97M-V_limited_at_300_°C_by": "a saddle", "ωB97M-V_tunnelling_factor_at_the_highest_saddle": [1.4, 1.3, 1.2, 1.1]}, "run_times": ["search over shapes, conformers and spins, with the learned potential OrbMol-v2, 4 runs (6 to 24 atoms): 12 to 166 s each on 4 vCPUs (AMD EPYC).", "ωB97X-D3(BJ) relaxations and vibrations, and single points in four functionals, in PySCF, 2 runs (6 to 9 atoms): 31 to 141 s each on 4 vCPUs (AMD EPYC).", "ωB97X-D3(BJ) relaxations and vibrations, and single points in four functionals, in PySCF, 2 runs (21 to 24 atoms): 1,387 to 1,953 s each on 16 vCPUs (AMD EPYC, Intel Xeon).", "search for a reaction's path, with the learned potential OrbMol-v2, 2 runs (30 atoms): 1,445 to 1,561 s each on 16 vCPUs (AMD EPYC).", "ωB97X-D3(BJ) saddle search and vibrations, and single points in four functionals, in PySCF (30 atoms): 2,907 s on 32 vCPUs (AMD EPYC).", "ωB97X-D3(BJ) relaxation of a complex, its vibrations, and single points in four functionals, in PySCF (30 atoms): 3,131 s on 32 vCPUs (AMD EPYC)."]}